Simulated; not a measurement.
{"material": "P-3m1 SrMg₂N₂(0001) on Imma Zn₂SnO₄(101) [spinel (111)]", "family": "junctions of semiconductors and insulators", "design": {"substrate": "Zn2SnO4", "film": "SrMg2N2", "fit": 1}, "method": "One abrupt interface between two stoichiometric slabs in vacuum, at 0 K, with the film strained to the substrate. Indices are on the axes of each space group's standard setting. Each crystal was relaxed beforehand in r²SCAN+rVV10 in VASP. The learned potential PET-MAD ranked its faces and endings, and with D3 chose the arrangement, and but for magnetic metals and some other magnets set the film's thinning and inner displacements and each slab's far face, which DFT holds as they are. r²SCAN+rVV10 in our DFT code (PAW, 480 eV, dipole correction) relaxed up to 6 Å on each side of the interface, and the same atoms of each slab alone, for up to three pairs of endings. The values are those of the pair with the highest work of separation less the cost of its two cuts, which is the potential's less what the bare slabs gain in DFT. Band edges are those of the unstrained bulk crystals in HSE06, plus any spin–orbit shift from r²SCAN in VASP, lined up by the atoms' potentials in each slab's middle, and followed to the interface along any field there.", "check_against_measurements": {"summary": "The valence offsets were compared with published measurements on 103 pairs, whatever face was measured, and the conduction offsets on 40, many of them derived from measured gaps. They were 0.91 and 0.93 eV off (root mean square). Half of the valence offsets were within 0.38 eV, but 19 missed by over 1 eV, and the worst by 3.9 eV. Sorted afterwards, those with a face that is said to be made neutral by a partly filled plane, or with a warning of a field, did no better than predicting no change, and those with a gap of over 6 eV were about 1.2 eV off. The work and the dipole are unchecked. About a fifth of the library was added after this comparison: most of its magnets, ordered alloys and semimetals, every crystal of over 24 atoms, and those with Pr, Nd or a noble gas.", "properties": {"valence offset": {"bar": "missed, with a mean error in a change of 0.92 eV, against a bar of 0.35 and 1.76 for predicting no change", "least_change_taken_as_resolved": "0.95 eV"}, "conduction offset": {"bar": "missed, with a mean error in a change of 0.70 eV, against a bar of 0.35 and 1.42 for predicting no change", "least_change_taken_as_resolved": "0.95 eV"}}}, "known_limit": "Our DFT code often warns that a k-mesh, which is shifted off Γ, lacks the crystal's symmetry. For 107 bulk crystals with that warning, the HSE06 gaps were within 0.1 eV of VASP's. Its effect on the slabs is untested.", "warnings": ["Zn₂SnO₄ is a small ordered cell, which stands for a crystal whose mixed atoms are usually disordered. Its gap and band edges may differ from a random one's by a few tenths of an eV.", "Nothing tests how far the two crystals would react in time, or whether this interface could be grown. Other faces, endings or oxygen contents can give very different values."], "caution": "Some of these results are doubtful; see the notes after them.", "substrate": {"formula": "Zn2SnO4", "space_group": "Imma", "lattice_lengths_A": [5.984, 6.236, 8.66], "face": "(101)", "cells_in_the_ending": 2, "outer_planes_before_relaxing": "Zn, Zn₂ at 0.7 Å, O₈ at 1.3 Å, Zn₂Sn₄ at 2.5 Å", "on_the_relaxed_bare_face": "each element's outermost atom lies at a depth of 0.0 Å for Zn, 0.9 Å for O and 2.1 Å for Sn", "hse06_gap_eV": 2.82, "r2scan_rvv10_gap_without_spin_orbit_coupling_eV": 1.53, "spin_orbit_coupling_included": true, "bare_ionisation_energy_eV": 6.17, "bare_electron_affinity_eV": 3.35}, "film": {"formula": "SrMg2N2", "space_group": "P-3m1", "lattice_lengths_A": [3.603, 3.603, 6.334], "face": "(0001)", "cells_in_the_ending": 1, "outer_planes_before_relaxing": "Mg, N at 0.6 Å, Sr at 2.3 Å", "on_the_relaxed_bare_face": "each element's outermost atom lies at a depth of 0.0 Å for Mg, 0.6 Å for N and 2.4 Å for Sr", "note": "The lattice lengths are the unstrained crystal's, and the bare levels the strained film's.", "hse06_gap_eV": 2.95, "r2scan_rvv10_gap_without_spin_orbit_coupling_eV": 2.42, "spin_orbit_coupling_included": true, "bare_ionisation_energy_eV": 3.8, "bare_electron_affinity_eV": 0.86}, "fit": "6 cells of SrMg₂N₂(0001) on 2 of Zn₂SnO₄(101), with [1-100] along [1-1-1], in 65.6 Å² and 230 atoms; the film is strained by −0.1% and −2.6% in the plane and +0.9% along its normal", "values": {"valence_offset_eV": 2.61, "conduction_offset_eV": 2.74, "work_of_separation_J_per_m2": 2.06, "shortest_distance_across_A": 1.84, "interface_dipole_eV": 0.24, "alignment": "staggered (type II), with the lower conduction edge in Zn₂SnO₄ and the higher valence edge in SrMg₂N₂"}, "standard_errors": {"valence_offset_eV": 0.2, "conduction_offset_eV": 0.2, "interface_dipole_eV": 0.2}, "definitions": {"valence_offset_eV": "The film's valence edge less the substrate's.", "conduction_offset_eV": "The film's conduction edge less the substrate's.", "work_of_separation_J_per_m2": "The energy to part the interface into two relaxed slabs, with the film still strained.", "shortest_distance_across_A": "The shortest distance between an atom of the substrate and one of the film.", "interface_dipole_eV": "How far joining raises the film's levels against the substrate's, from where a common vacuum level puts them.", "standard_errors": "Rough allowances for tied endings, a field in a slab, charge in r²SCAN's bands or a semimetal's gap on the k-mesh. They aren't statistical, and leave out the method's own error."}, "search": ["the learned potential PET-MAD, with D3's dispersion, relaxed 32 placings, and has a work of separation of 2.28 J/m² for this one", "Zn₂SnO₄(101) is made neutral by a partly filled outer plane, and ends, before relaxing and in 2 cells of its face, in Zn, Zn₂ at 0.7 Å, O₈ at 1.3 Å, Zn₂Sn₄ at 2.5 Å", "SrMg₂N₂ ends, before relaxing and in one cell of its face, in Mg, N at 0.6 Å, Sr at 2.3 Å", "Zn₂SnO₄'s indices are on its ordered cell's axes, and its (101) is the (111) face of its parent spinel"], "other_endings": [], "bonding": "shortest distance across 1.84 Å (N–Zn, the film's atom first); contacts within 1.17 times their covalent radii and 0.7 Å of both atoms' shortest: N–Zn 4.6 per nm² at 1.84–2.04 Å, Mg–O 9.1 per nm² at 2.10–2.40 Å, Mg–Zn 6.1 per nm² at 2.51–2.63 Å", "structure": {"cell_A": [[-2.939, 5.365, 0.0], [-9.296, -5.365, 0.0], [0.0, 0.0, 56.0]], "symbols": "Zn Zn Zn O O O O O O O O Zn Sn Sn Zn Sn Sn O O O O O O O O Zn Zn Zn Zn Zn Zn O O O O O O O O Zn Sn Sn Zn Sn Sn O O O O O O O O Zn Zn Zn Zn Zn Zn O O O O O O O O Zn Sn Sn Zn Sn Sn O O O O O O O O Zn Zn Zn Zn Zn Zn O O O O O O O O Zn Sn Sn Zn Sn Sn O O O O O O O O Zn Zn Zn Zn Zn Zn O O O O O O O O Zn Sn Sn Zn Sn Sn O O O O O O O O Zn Zn Zn Mg N Sr N Mg Mg N Sr N Mg Mg N Sr N Mg Mg N Sr N Mg Mg N Sr N Mg Mg N Sr N Mg Mg N Sr N Mg Mg N Sr N Mg Mg N Sr N Mg Mg N Sr N Mg Mg N Sr N Mg Mg N Sr N Mg Mg N Sr N Mg Mg N Sr N Mg Mg N Sr N Mg Mg N Sr N Mg Mg N Sr N Mg Mg N Sr N Mg", "substrate_atoms": 140, "positions_from_the_learned_potential_A": [[-8.64, -0.34, 6.66], [-8.95, -3.84, 7.5], [-5.72, 1.66, 7.47], [-1.22, 0.62, 7.72], [-8.89, -1.94, 7.58], [-7.39, 0.72, 7.55], [-5.74, 3.48, 7.67], [-10.18, 0.59, 7.56], [-4.17, 0.65, 7.68], [-2.55, 3.33, 7.76], [-5.85, -1.99, 7.82], [-7.27, -1.12, 9.0], [-8.78, 1.63, 8.84], [-10.42, -1.15, 8.85], [-4.16, 4.21, 8.64], [-2.67, 1.54, 8.76], [-4.25, -1.08, 8.76], [-8.86, -0.19, 9.89], [-2.79, -0.18, 9.96], [-10.46, -2.86, 10.0], [-7.3, 2.49, 9.99], [-7.28, -2.9, 10.02], [-11.84, -0.32, 10.01], [-4.04, 2.52, 9.97], [-5.73, -0.32, 10.03], [-8.88, -3.86, 10.64], [-5.61, 1.56, 10.61], [-5.78, -1.98, 11.29], [-2.7, 3.38, 11.26], [-8.97, -0.12, 11.98], [-2.85, -0.12, 11.98], [-10.57, -1.11, 12.59], [-8.87, 1.76, 12.59], [-4.45, -1.11, 12.59], [-2.76, 1.76, 12.59], [-7.32, -1.1, 12.59], [-4.14, 4.26, 12.59], [-8.91, -3.78, 12.6], [-5.74, 1.59, 12.6], [-7.31, 2.52, 13.75], [-5.84, -0.16, 13.75], [-7.43, -2.85, 13.75], [-10.49, -2.85, 13.75], [-11.96, -0.16, 13.75], [-4.25, 2.52, 13.75], [-5.95, -1.91, 14.9], [-2.77, 3.45, 14.9], [-10.48, 0.78, 14.9], [-4.37, 0.78, 14.9], [-7.23, 0.78, 14.91], [-8.93, -2.08, 14.91], [-1.11, 0.78, 14.91], [-5.75, 3.28, 14.91], [-8.84, -0.2, 15.52], [-2.72, -0.2, 15.52], [-5.85, 1.65, 16.21], [-9.03, -3.71, 16.21], [-6.04, -1.86, 16.91], [-2.86, 3.51, 16.91], [-7.64, -2.84, 17.51], [-5.95, 0.02, 17.51], [-4.47, 2.52, 17.51], [-12.06, 0.02, 17.51], [-7.33, 2.53, 17.52], [-10.51, -2.84, 17.52], [-8.93, -0.15, 17.52], [-2.81, -0.15, 17.52], [-4.38, 0.79, 18.67], [-5.85, 3.47, 18.67], [-7.44, 0.79, 18.67], [-10.5, 0.79, 18.67], [-9.03, -1.9, 18.67], [-1.33, 0.79, 18.67], [-5.96, 1.72, 19.82], [-9.14, -3.65, 19.82], [-7.56, -0.96, 19.83], [-4.38, 4.41, 19.83], [-4.3, -0.95, 19.83], [-8.94, 1.55, 19.83], [-10.42, -0.95, 19.83], [-2.82, 1.55, 19.83], [-5.91, -1.94, 20.44], [-2.73, 3.43, 20.44], [-2.92, -0.08, 21.13], [-9.04, -0.08, 21.13], [-6.05, 1.77, 21.83], [-9.23, -3.59, 21.83], [-7.66, 0.79, 22.44], [-3.02, -1.71, 22.44], [-1.54, 0.79, 22.44], [-9.14, -1.71, 22.44], [-4.4, 0.8, 22.44], [-10.52, 0.8, 22.44], [-6.0, -1.88, 22.45], [-2.82, 3.48, 22.45], [-4.4, 4.42, 23.6], [-2.93, 1.73, 23.6], [-4.52, -0.95, 23.6], [-7.58, -0.95, 23.6], [-9.04, 1.73, 23.6], [-10.63, -0.95, 23.6], [-3.03, -0.02, 24.74], [-9.15, -0.02, 24.74], [-7.57, 2.67, 24.75], [-10.75, -2.69, 24.75], [-4.32, 2.68, 24.75], [-6.01, -0.18, 24.75], [-7.49, -2.69, 24.75], [-12.13, -0.18, 24.75], [-5.93, 1.69, 25.27], [-9.1, -3.67, 25.33], [-2.9, 3.58, 26.01], [-6.13, -1.84, 26.05], [-3.15, 0.01, 26.7], [-9.26, 0.03, 26.72], [-4.75, -0.94, 27.36], [-2.99, 1.89, 27.28], [-10.83, -0.97, 27.38], [-6.19, -3.46, 27.4], [-4.4, 4.46, 27.31], [-7.66, -0.98, 27.45], [-6.06, 1.75, 27.33], [-9.15, -3.62, 27.41], [-10.73, -2.71, 28.41], [-0.01, 0.0, 28.53], [-4.51, 2.67, 28.34], [-4.64, -2.62, 28.52], [-6.18, 0.02, 28.47], [-7.65, -2.77, 28.62], [-3.09, 3.59, 29.59], [-6.21, -1.65, 29.72], [-4.66, 0.94, 29.59], [-10.7, 0.77, 29.72], [-1.42, 0.97, 29.7], [-5.86, 3.45, 29.67], [-7.5, 1.05, 29.74], [-9.12, -2.11, 29.87], [-3.06, 0.14, 30.38], [-9.0, -0.2, 30.2], [-5.89, 1.99, 30.93], [-5.93, 1.45, 49.34], [-4.87, 3.24, 48.74], [-3.88, 1.46, 46.96], [-5.92, 1.47, 45.16], [-4.87, 3.25, 44.61], [-5.91, 1.48, 42.93], [-4.86, 3.26, 42.37], [-3.88, 1.47, 40.57], [-5.92, 1.48, 38.78], [-4.87, 3.25, 38.22], [-5.87, 1.49, 36.49], [-4.87, 3.28, 35.95], [-3.79, 1.54, 33.79], [-6.05, 1.17, 32.56], [-4.22, 3.93, 31.32], [-9.03, -0.34, 49.34], [-7.97, 1.45, 48.74], [-6.98, -0.33, 46.96], [-9.02, -0.31, 45.16], [-7.96, 1.46, 44.61], [-9.01, -0.31, 42.93], [-7.96, 1.47, 42.37], [-6.98, -0.32, 40.57], [-9.02, -0.31, 38.78], [-7.96, 1.46, 38.22], [-9.01, -0.32, 36.58], [-7.95, 1.44, 36.03], [-6.96, -0.36, 34.29], [-9.03, -0.34, 32.25], [-8.1, 1.44, 31.95], [-6.01, -2.12, 49.34], [-4.95, -0.34, 48.74], [-3.96, -2.12, 46.96], [-6.0, -2.1, 45.16], [-4.94, -0.32, 44.61], [-5.99, -2.1, 42.93], [-4.94, -0.32, 42.37], [-3.96, -2.11, 40.57], [-6.0, -2.1, 38.78], [-4.94, -0.32, 38.22], [-5.95, -2.11, 36.55], [-4.94, -0.34, 35.98], [-3.86, -2.11, 34.12], [-6.03, -2.25, 32.71], [-5.23, -0.7, 31.72], [-2.83, 3.24, 49.34], [-11.07, -0.34, 48.74], [-10.08, -2.12, 46.96], [-2.82, 3.26, 45.16], [-11.06, -0.32, 44.61], [-2.82, 3.27, 42.93], [-11.06, -0.32, 42.37], [-10.08, -2.11, 40.57], [-2.82, 3.26, 38.78], [-11.06, -0.32, 38.22], [-2.84, 3.26, 36.48], [-11.06, -0.31, 36.02], [-10.06, -2.02, 34.19], [-2.66, 3.49, 32.48], [-11.06, -0.01, 31.81], [-9.11, -3.91, 49.34], [-8.05, -2.13, 48.74], [-7.06, -3.9, 46.96], [-9.1, -3.89, 45.16], [-8.04, -2.11, 44.61], [-9.09, -3.89, 42.93], [-8.04, -2.11, 42.37], [-7.06, -3.89, 40.57], [-9.1, -3.89, 38.78], [-8.04, -2.11, 38.22], [-9.12, -3.88, 36.55], [-8.03, -2.11, 36.05], [-7.07, -3.87, 34.34], [-9.06, -3.76, 32.64], [-7.93, -2.18, 31.81], [-2.91, -0.34, 49.34], [-1.86, 1.45, 48.74], [-0.87, -0.33, 46.96], [-2.9, -0.31, 45.16], [-1.85, 1.46, 44.61], [-2.9, -0.31, 42.93], [-1.84, 1.47, 42.37], [-0.86, -0.32, 40.57], [-2.9, -0.31, 38.78], [-1.85, 1.46, 38.22], [-2.92, -0.27, 36.48], [-1.84, 1.48, 35.97], [-0.89, -0.2, 34.14], [-3.02, -0.47, 32.22], [-1.26, 2.23, 31.35]], "relaxed_positions_A": [[-8.64, -0.34, 6.66], [-8.95, -3.84, 7.5], [-5.72, 1.66, 7.47], [-1.22, 0.62, 7.72], [-8.89, -1.94, 7.58], [-7.39, 0.72, 7.55], [-5.74, 3.48, 7.67], [-10.18, 0.59, 7.56], [-4.17, 0.65, 7.68], [-2.55, 3.33, 7.76], [-5.85, -1.99, 7.82], [-7.27, -1.12, 9.0], [-8.78, 1.63, 8.84], [-10.42, -1.15, 8.85], [-4.16, 4.21, 8.64], [-2.67, 1.54, 8.76], [-4.25, -1.08, 8.76], [-8.86, -0.19, 9.89], [-2.79, -0.18, 9.96], [-10.46, -2.86, 10.0], [-7.3, 2.49, 9.99], [-7.28, -2.9, 10.02], [-11.84, -0.32, 10.01], [-4.04, 2.52, 9.97], [-5.73, -0.32, 10.03], [-8.88, -3.86, 10.64], [-5.61, 1.56, 10.61], [-5.78, -1.98, 11.29], [-2.7, 3.38, 11.26], [-8.97, -0.12, 11.98], [-2.85, -0.12, 11.98], [-10.57, -1.11, 12.59], [-8.87, 1.76, 12.59], [-4.45, -1.11, 12.59], [-2.76, 1.76, 12.59], [-7.32, -1.1, 12.59], [-4.14, 4.26, 12.59], [-8.91, -3.78, 12.6], [-5.74, 1.59, 12.6], [-7.31, 2.52, 13.75], [-5.84, -0.16, 13.75], [-7.43, -2.85, 13.75], [-10.49, -2.85, 13.75], [-11.96, -0.16, 13.75], [-4.25, 2.52, 13.75], [-5.95, -1.91, 14.9], [-2.77, 3.45, 14.9], [-10.48, 0.78, 14.9], [-4.37, 0.78, 14.9], [-7.23, 0.78, 14.91], [-8.93, -2.08, 14.91], [-1.11, 0.78, 14.91], [-5.75, 3.28, 14.91], [-8.84, -0.2, 15.52], [-2.72, -0.2, 15.52], [-5.85, 1.65, 16.21], [-9.03, -3.71, 16.21], [-6.04, -1.86, 16.91], [-2.86, 3.51, 16.91], [-7.64, -2.84, 17.51], [-5.95, 0.02, 17.51], [-4.47, 2.52, 17.51], [-12.06, 0.02, 17.51], [-7.33, 2.53, 17.52], [-10.51, -2.84, 17.52], [-8.93, -0.15, 17.52], [-2.81, -0.15, 17.52], [-4.38, 0.79, 18.67], [-5.85, 3.47, 18.67], [-7.44, 0.79, 18.67], [-10.5, 0.79, 18.67], [-9.03, -1.9, 18.67], [-1.33, 0.79, 18.67], [-5.96, 1.72, 19.82], [-9.14, -3.65, 19.82], [-7.56, -0.96, 19.83], [-4.38, 4.41, 19.83], [-4.3, -0.95, 19.83], [-8.94, 1.55, 19.83], [-10.42, -0.95, 19.83], [-2.82, 1.55, 19.83], [-5.91, -1.94, 20.44], [-2.73, 3.43, 20.44], [-2.92, -0.08, 21.13], [-9.04, -0.08, 21.13], [-6.05, 1.77, 21.83], [-9.23, -3.59, 21.83], [-7.66, 0.79, 22.44], [-3.02, -1.71, 22.44], [-1.54, 0.79, 22.44], [-9.14, -1.71, 22.44], [-4.4, 0.8, 22.44], [-10.52, 0.8, 22.44], [-6.0, -1.88, 22.45], [-2.82, 3.48, 22.45], [-4.4, 4.42, 23.6], [-2.93, 1.73, 23.6], [-4.52, -0.95, 23.6], [-7.58, -0.95, 23.6], [-9.04, 1.73, 23.6], [-10.63, -0.95, 23.6], [-3.03, -0.02, 24.74], [-9.15, -0.02, 24.74], [-7.57, 2.67, 24.75], [-10.75, -2.69, 24.75], [-4.32, 2.68, 24.75], [-6.01, -0.18, 24.75], [-7.49, -2.69, 24.75], [-12.13, -0.18, 24.75], [-5.93, 1.69, 25.31], [-9.1, -3.67, 25.38], [-2.9, 3.58, 26.03], [-6.13, -1.84, 26.07], [-3.14, 0.02, 26.73], [-9.25, 0.02, 26.75], [-4.75, -0.94, 27.35], [-2.99, 1.9, 27.28], [-10.85, -0.96, 27.38], [-6.2, -3.47, 27.38], [-4.4, 4.46, 27.3], [-7.65, -0.99, 27.42], [-6.05, 1.75, 27.32], [-9.16, -3.62, 27.4], [-10.73, -2.68, 28.46], [-0.02, 0.01, 28.55], [-4.51, 2.67, 28.35], [-4.64, -2.62, 28.53], [-6.18, 0.01, 28.48], [-7.66, -2.77, 28.62], [-3.12, 3.61, 29.59], [-6.2, -1.67, 29.67], [-4.66, 0.95, 29.56], [-10.7, 0.77, 29.7], [-1.44, 0.98, 29.7], [-5.89, 3.44, 29.65], [-7.5, 1.04, 29.71], [-9.14, -2.1, 29.83], [-3.08, 0.12, 30.38], [-9.0, -0.2, 30.22], [-5.89, 2.0, 30.95], [-5.92, 1.45, 49.39], [-4.86, 3.24, 48.79], [-3.87, 1.46, 47.02], [-5.9, 1.47, 45.21], [-4.85, 3.25, 44.66], [-5.9, 1.48, 42.98], [-4.85, 3.26, 42.42], [-3.87, 1.47, 40.62], [-5.9, 1.48, 38.83], [-4.85, 3.25, 38.27], [-5.85, 1.49, 36.55], [-4.85, 3.28, 35.98], [-3.78, 1.54, 33.85], [-6.04, 1.17, 32.58], [-4.21, 3.95, 31.38], [-9.02, -0.34, 49.39], [-7.96, 1.45, 48.79], [-6.97, -0.33, 47.02], [-9.0, -0.31, 45.21], [-7.95, 1.46, 44.66], [-9.0, -0.31, 42.98], [-7.95, 1.47, 42.42], [-6.97, -0.32, 40.62], [-9.0, -0.31, 38.83], [-7.95, 1.46, 38.27], [-9.0, -0.32, 36.63], [-7.93, 1.45, 36.05], [-6.94, -0.36, 34.36], [-9.02, -0.35, 32.26], [-8.09, 1.43, 32.01], [-6.0, -2.12, 49.39], [-4.94, -0.34, 48.79], [-3.95, -2.12, 47.02], [-5.98, -2.1, 45.21], [-4.93, -0.32, 44.66], [-5.98, -2.1, 42.98], [-4.93, -0.32, 42.42], [-3.95, -2.11, 40.62], [-5.98, -2.1, 38.83], [-4.93, -0.32, 38.27], [-5.94, -2.11, 36.61], [-4.93, -0.34, 36.01], [-3.86, -2.11, 34.19], [-6.03, -2.25, 32.74], [-5.2, -0.68, 31.8], [-2.82, 3.24, 49.39], [-11.06, -0.34, 48.79], [-10.07, -2.12, 47.02], [-2.8, 3.26, 45.21], [-11.05, -0.32, 44.66], [-2.8, 3.27, 42.98], [-11.05, -0.32, 42.42], [-10.06, -2.11, 40.62], [-2.8, 3.26, 38.83], [-11.05, -0.32, 38.27], [-2.83, 3.26, 36.55], [-11.05, -0.31, 36.05], [-10.05, -2.04, 34.26], [-2.63, 3.48, 32.5], [-11.04, -0.02, 31.86], [-9.1, -3.91, 49.39], [-8.04, -2.13, 48.79], [-7.05, -3.9, 47.02], [-9.08, -3.89, 45.21], [-8.03, -2.11, 44.66], [-9.08, -3.89, 42.98], [-8.03, -2.11, 42.42], [-7.05, -3.89, 40.62], [-9.08, -3.89, 38.83], [-8.03, -2.11, 38.27], [-9.1, -3.88, 36.61], [-8.02, -2.11, 36.07], [-7.07, -3.87, 34.4], [-9.05, -3.78, 32.67], [-7.93, -2.18, 31.87], [-2.9, -0.34, 49.39], [-1.84, 1.45, 48.79], [-0.85, -0.33, 47.02], [-2.88, -0.31, 45.21], [-1.83, 1.46, 44.66], [-2.88, -0.31, 42.98], [-1.83, 1.47, 42.42], [-0.85, -0.32, 40.62], [-2.88, -0.31, 38.83], [-1.83, 1.46, 38.27], [-2.9, -0.28, 36.55], [-1.83, 1.48, 36.0], [-0.86, -0.22, 34.22], [-3.02, -0.47, 32.23], [-1.27, 2.2, 31.4]], "largest_force_eV_per_A": 0.015}, "notes_on_the_results": {"warnings": ["The slab of Zn₂SnO₄ carries a field, by which its levels are put 0.40 eV lower at the interface than in its middle. The values are less sure for that.", "Zn₂SnO₄'s bare levels, and so the dipole, are those of its partly filled plane, and may be far from a real surface's. So may the line-up, where the crystals hardly bond.", "In r²SCAN's narrower gaps the two crystals' bands overlap, so charge that passes between them may make the offsets too small."]}, "run_times": ["structure search with the learned potential PET-MAD and D3 (230 atoms): 499 s on 16 vCPUs (AMD EPYC).", "r²SCAN+rVV10 potentials and edges of a bulk crystal in our DFT code, 2 runs (5 to 14 atoms): 6 to 10 s each on 16 vCPUs (AMD EPYC).", "HSE06 band edges of a bulk crystal in our DFT code, 2 runs (5 to 14 atoms): 9 to 15 s each on 16 vCPUs (AMD EPYC, Intel Xeon).", "r²SCAN+rVV10 relaxation of a slab in our DFT code, 3 runs (90 to 230 atoms): 132 to 1,946 s each on 16 vCPUs (Intel Xeon).", "r²SCAN+rVV10 single point of a slab in our DFT code, 3 runs (90 to 230 atoms): 60 to 376 s each on 16 vCPUs (Intel Xeon)."]}